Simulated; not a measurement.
{"subject": "Segregation of S to the Σ3 (112)[1-10] symmetric tilt boundary of Rh (fcc)", "series": ["Guests at the Σ3 (112)[1-10] symmetric tilt boundary of Rh (fcc), in which the guest changes", "S at the grain boundaries of Rh (fcc), in which the boundary changes", "S at the Σ3 (112)[1-10] symmetric tilt boundary of fcc metals, in which the host changes"], "method": "Plane-wave PAW r²SCAN, at a cutoff of 450 eV, with no spin–orbit coupling, zero-point energy or entropy. The periodic cell has 128 sites and one guest for every 0.71 nm² of the boundary, 8.5 Å from its images. Its size is fixed, and its second boundary, whose atoms are held, is 12.6 Å away. The learned potential PET-MAD proposed forms at the boundary from 53 starts. r²SCAN relaxed 7 of those forms, mostly the likeliest to be lowest. The perfect crystal, in a cell of 108 sites, was searched likewise. The starts had the guest both on sites and in holes, and an atom that it replaces goes to the perfect crystal. A guest beside a vacancy wasn't tried, and a large one may lie lower there. Relaxations ran to 0.015 eV/Å, looser than the program's default, on 5 k-points with a Gaussian smearing of 0.25 eV. Each energy is a single point on 33 k-points, at a smearing of 0.15 eV, with a search for lower electronic states, extrapolated to no smearing. In those the program solves a few k-points and interpolates to the rest, which isn't its default, and the search's trials take a coarser mesh. The other cells' meshes are about as dense. The other methods are such single points on r²SCAN's lowest structures, scaled to their own volume of Rh: PBEsol (360 eV, lengths × 0.9943) and RPBE (360 eV, lengths × 1.0142). Neighbours are an element's atoms up to 1.25 times as far as its nearest. A segregation energy is a form's energy less that of the guest's lowest form in the perfect crystal, so a negative one means that the boundary binds it. Whether the guest would dissolve or precipitate isn't tested.", "known_errors": "In our tests on 14 cases in metals, twice the area moved the lowest segregation energy by 0.04 eV on average (6% of the mean size, and at most 0.20 eV), and the change in the work of separation by 0.05 eV on average (5% of the mean size, and at most 0.39 eV). Harder searches on other potentials found a form over 0.05 eV lower, in the bulk or at the boundary, in none of 40 random cases, and on the faces in 1 of 40.", "lab_check": "This sort missed its lab check, of segregation energies in metals. Differences between guests' enthalpies in one metal were off by 0.43 eV, or 139% of their measured size. The median of three of our higher-energy boundaries stood for a polycrystal. Ours is the lowest site's energy at 0 K, while a measurement is made hot, and averages over many sites.", "clean_boundary": {"method": "r²SCAN", "crystal": "fcc", "sigma": 3, "disorientation_deg": 60.0, "energy_J_m2": 0.969, "excess_volume_A": 0.21, "work_of_separation_J_m2": 4.25, "roomiest_hole_radius_A": 2.03, "roomiest_hole_radius_in_the_bulk_A": 1.9, "repeat_in_coincidence_cells": 1, "found_by": "A search of 2,551 trials on interatomic potentials, ranked by the learned PET-MAD, varied the grains' slide, the boundary's number of atoms and its repeat, at the crystal's composition. r²SCAN relaxed the lowest candidates, and this is the lowest of those that ended soundly, or the simplest that ties with it."}, "in_the_perfect_crystal": [{"form": "in place of Rh", "r²SCAN": {"site_without_the_guest": {"neighbours": "12 Rh at a mean 2.69 Å", "Voronoi_volume_A3": 13.7}, "guest_off_that_site_A": 0.58, "guest_to_neighbours_A": {"Rh": [2.33, 2.33, 2.34, 2.34, 2.76, 2.76, 2.77, 2.77]}, "guest_Voronoi_volume_A3": 13.6, "largest_move_of_the_host_A": 0.03, "guest_Bader_charge_e": -0.33}}, {"form": "interstitial", "r²SCAN": {"nearest_site_of_the_clean_cell_A": 1.9, "guest_to_neighbours_A": {"Rh": [2.13, 2.13, 2.13, 2.13, 2.13, 2.13]}, "guest_Voronoi_volume_A3": 9.7, "largest_move_of_the_host_A": 0.23, "guest_Bader_charge_e": -0.2, "above_the_lowest_eV": 0.86}}], "at_the_boundary": [{"form": "interstitial, 0.5 Å from the plane", "such_places_per_nm2": 11.31, "r²SCAN": {"nearest_site_of_the_clean_cell_A": 1.93, "guest_to_neighbours_A": {"Rh": [2.17, 2.2, 2.2, 2.29, 2.29, 2.37, 2.37]}, "guest_Voronoi_volume_A3": 10.4, "largest_move_of_the_host_A": 0.24, "guest_Bader_charge_e": -0.32, "segregation_energy_eV": -1.24}}, {"form": "in place of Rh, 0.5 Å from the plane", "such_places_per_nm2": 11.31, "r²SCAN": {"site_without_the_guest": {"neighbours": "10 Rh at a mean 2.65 Å", "Voronoi_volume_A3": 14.6}, "guest_off_that_site_A": 0.46, "guest_to_neighbours_A": {"Rh": [2.27, 2.35, 2.36, 2.67, 2.68, 2.79, 2.79]}, "guest_Voronoi_volume_A3": 14.5, "largest_move_of_the_host_A": 0.09, "guest_Bader_charge_e": -0.36, "segregation_energy_eV": -0.8}}, {"form": "interstitial, 0.2 Å from the plane", "such_places_per_nm2": 11.31, "r²SCAN": {"nearest_site_of_the_clean_cell_A": 1.71, "guest_to_neighbours_A": {"Rh": [2.12, 2.17, 2.18, 2.19, 2.19]}, "guest_Voronoi_volume_A3": 12.2, "largest_move_of_the_host_A": 0.48, "guest_Bader_charge_e": -0.21, "segregation_energy_eV": -0.66}}, {"form": "in place of Rh, 1.3 Å from the plane (the roomiest site)", "such_places_per_nm2": 11.31, "r²SCAN": {"site_without_the_guest": {"neighbours": "11 Rh at a mean 2.70 Å", "Voronoi_volume_A3": 14.8}, "guest_off_that_site_A": 0.74, "guest_to_neighbours_A": {"Rh": [2.29, 2.29, 2.36, 2.62, 2.77]}, "guest_Voronoi_volume_A3": 15.1, "largest_move_of_the_host_A": 0.11, "guest_Bader_charge_e": -0.32, "segregation_energy_eV": -0.64}}, {"form": "in place of Rh, 1.4 Å from the plane", "such_places_per_nm2": 11.31, "r²SCAN": {"site_without_the_guest": {"neighbours": "11 Rh at a mean 2.65 Å", "Voronoi_volume_A3": 13.8}, "guest_off_that_site_A": 0.5, "guest_to_neighbours_A": {"Rh": [2.3, 2.3, 2.37, 2.37, 2.64, 2.64, 2.82, 2.83]}, "guest_Voronoi_volume_A3": 13.3, "largest_move_of_the_host_A": 0.09, "guest_Bader_charge_e": -0.37, "segregation_energy_eV": -0.58}}], "lowest_form": {"segregation_energy_eV": {"r²SCAN": -1.24, "PBEsol": -1.33, "RPBE": -1.16}, "agreement": "The methods agree on the sign. In r²SCAN, PBEsol and RPBE the boundary binds the guest. They span 0.17 eV, or 13% of the largest."}, "cohesion": {"method": "The cell is parted at the weakest cut that was found for the clean boundary (others may be as weak) by 13 Å of vacuum, with a dipole correction, and relaxed. The change in the work of separation is the guest's energy on the faces less that in its lowest form at the boundary (Rice and Wang's measure), so a positive one strengthens it and a negative one embrittles it. This is ideal brittle parting, with no plasticity, and it matters only as far as the guest gathers there. r²SCAN relaxed 3 of the potential's forms on the faces.", "lab_check": "This sort passed its lab check, of the sign of a guest's effect on cohesion in metals. Most of those measurements are loose, and the size of the change is unchecked.", "with_the_guest_in_its_lowest_form_on_or_just_under_either_face": {"form": "added, 0.5 Å beyond the outermost plane of a face", "r²SCAN": {"guest_to_neighbours_A": {"Rh": [2.34, 2.34, 2.35, 2.35, 2.85]}, "largest_move_of_the_host_A": 0.07, "guest_Bader_charge_e": -0.39, "change_in_work_function_eV": 0.07, "segregation_energy_eV": -3.72}, "change_in_work_of_separation_eV_per_guest": {"r²SCAN": -2.48, "PBEsol": -2.41, "RPBE": -2.26}, "at_this_coverage": {"r²SCAN": {"J_m2": -0.56, "percent_of_the_clean_work": -13.2}}, "agreement": "The methods agree on the sign. In r²SCAN, PBEsol and RPBE it lowers the work of separation of the boundary. They span 0.22 eV, or 9% of the largest."}, "with_the_guest_left_where_that_cut_finds_it": "the same form"}, "structure": {"about": "The lowest form at the boundary, relaxed in r²SCAN, in Å, from the guest outwards. The boundary is normal to z.", "cell": [[5.375, 6.583, 0.0], [-5.375, 6.583, 0.0], [0.0, 0.0, 25.238]], "atoms": "S 0.00 0.00 0.00; Rh 0.00 0.82 2.01; Rh -1.41 -0.40 -1.64; Rh 1.41 -0.40 -1.64; Rh 1.40 -1.51 1.01; Rh -1.40 -1.51 1.01; Rh 1.37 1.94 -0.03; Rh -1.37 1.94 -0.03; Rh 0.00 -2.64 -0.93; Rh 0.00 1.86 -2.42; Rh -2.72 0.70 1.85; Rh 2.72 0.70 1.85; Rh 0.00 -1.51 3.35; Rh -2.72 -2.60 -0.94; Rh 2.72 -2.60 -0.94; Rh 0.00 -0.37 -3.96; Rh 2.71 1.82 -2.41; Rh -2.71 1.82 -2.41; Rh -1.37 2.96 2.48; Rh 1.37 2.96 2.48; Rh 0.00 4.04 -0.92; Rh -4.04 -0.36 -1.54; Rh 4.04 -0.36 -1.54; Rh -1.34 -2.57 -3.23; Rh 1.35 -2.57 -3.23; Rh 4.03 -1.44 1.00; Rh -4.03 -1.44 1.00; Rh -1.37 0.70 4.17; Rh 1.37 0.70 4.17; Rh -2.68 -1.49 3.31; Rh 2.69 -1.49 3.31; Rh -1.33 -3.68 2.47; Rh 1.33 -3.68 2.48; Rh -2.70 -0.37 -3.95; Rh 2.70 -0.37 -3.95; Rh -1.35 -4.72 -0.08; Rh 1.35 -4.72 -0.08; Rh 1.34 1.81 -4.72; Rh -1.34 1.81 -4.72; Rh 1.34 4.02 -3.22; Rh -1.34 4.02 -3.22; Rh 0.00 -4.79 -2.39; Rh 0.00 2.91 4.82; Rh -4.04 0.71 4.13; Rh 4.04 0.71 4.13; Rh -1.35 -1.49 5.64; Rh 1.35 -1.49 5.64; Rh 0.00 5.10 3.30; Rh 0.00 -3.69 4.83; Rh 0.00 -2.59 -5.53; Rh 0.00 -5.89 1.80; Rh -2.69 2.91 4.83; Rh 2.69 2.91 4.83; Rh -1.35 -0.38 -6.24; Rh 1.35 -0.38 -6.24; Rh 0.00 0.70 6.44; Rh -2.69 -2.58 -5.53; Rh 2.69 -2.58 -5.53; Rh 0.00 4.00 -5.53; Rh -1.34 -4.77 -4.72; Rh 1.34 -4.77 -4.72; Rh -2.70 0.70 6.45; Rh 2.70 0.70 6.45; Rh -4.03 -1.49 5.63; Rh 4.04 -1.49 5.63; Rh 0.00 1.81 -7.04; Rh 0.00 6.21 -3.92; Rh 4.04 -0.38 -6.25; Rh -4.04 -0.38 -6.26; Rh -2.69 1.81 -7.04; Rh 2.69 1.81 -7.03; Rh -1.34 2.90 7.14; Rh 1.34 2.90 7.14; Rh 0.00 -1.49 7.95; Rh -1.34 -3.68 7.15; Rh 1.34 -3.68 7.15; Rh 1.34 -2.59 -7.85; Rh -1.34 -2.59 -7.85; Rh 0.00 -4.77 -7.03; Rh -2.69 -1.49 7.95; Rh 2.69 -1.49 7.95; Rh 0.00 -0.40 -8.53; Rh 0.00 -5.89 6.44; Rh -1.34 0.70 8.76; Rh 1.35 0.70 8.76; Rh -1.34 3.99 -7.85; Rh 1.34 3.99 -7.85; Rh -2.68 -0.40 -8.54; Rh 2.69 -0.40 -8.54; Rh 0.00 5.09 7.95; Rh -1.34 1.80 -9.36; Rh 1.35 1.80 -9.36; Rh -4.03 0.70 8.76; Rh 4.04 0.69 8.76; Rh 0.00 2.88 9.44; Rh 0.00 -3.70 9.45; Rh -2.68 2.88 9.44; Rh 2.69 2.88 9.44; Rh -1.34 -1.49 10.27; Rh 1.35 -1.49 10.27; Rh 0.00 -2.62 -10.19; Rh 0.00 6.18 -8.54; Rh -1.34 -4.78 -9.36; Rh 1.35 -4.78 -9.36; Rh -2.69 -2.62 -10.19; Rh 2.69 -2.62 -10.19; Rh -1.34 -0.39 -10.82; Rh 1.35 -0.39 -10.82; Rh 0.00 3.97 -10.19; Rh 0.00 0.68 11.10; Rh -4.03 -1.49 10.27; Rh 4.03 -1.49 10.27; Rh -2.69 0.68 11.10; Rh 2.69 0.68 11.10; Rh -4.03 -0.39 -10.82; Rh 4.03 -0.39 -10.82; Rh 0.00 1.73 -11.63; Rh -2.69 1.73 -11.63; Rh 2.69 1.73 -11.63; Rh -1.34 2.90 11.73; Rh 1.35 2.90 11.73; Rh -1.34 -3.68 11.73; Rh 1.35 -3.68 11.73; Rh 0.00 -5.91 11.10; Rh 0.00 -4.85 -11.63; Rh 0.00 -1.56 12.54; Rh -2.69 -1.56 12.54; Rh 2.69 -1.56 12.54; Rh 0.00 5.03 12.54"}, "run_times": ["relaxations with the learned potential PET-MAD, which propose the guest's sites, 3 runs (108 to 128 atoms): 82 to 238 s each on 16 vCPUs (AMD EPYC).", "r²SCAN relaxation, 14 runs (108 to 129 atoms): 100 to 689 s each on 8 vCPUs (AMD EPYC, Intel Xeon).", "r²SCAN single point, with a search for lower electronic states, in the DFT code, 4 runs (108 to 129 atoms): 33 to 157 s each on one H200.", "r²SCAN single point, with a search for lower electronic states, in the DFT code (108 atoms): 38 s on one H100.", "PBEsol stresses of the perfect crystal, for its lattice, in the DFT code (1 atoms): 6 s on 16 vCPUs (AMD EPYC).", "PBEsol single point, with a search for lower electronic states, in the DFT code, 2 runs (108 atoms): 144 to 395 s each on 8 vCPUs (AMD EPYC).", "RPBE stresses of the perfect crystal, for its lattice, in the DFT code (1 atoms): 5 s on 16 vCPUs (AMD EPYC).", "RPBE single point, with a search for lower electronic states, in the DFT code, 2 runs (108 atoms): 247 to 441 s each on 8 vCPUs (AMD EPYC).", "r²SCAN single point, with a search for lower electronic states, in the DFT code, 6 runs (128 to 129 atoms): 948 to 1,752 s each on 16 vCPUs (AMD EPYC, Intel Xeon).", "PBEsol single point, with a search for lower electronic states, in the DFT code, 2 runs (128 to 129 atoms): 20 to 25 s each on one H200.", "RPBE single point, with a search for lower electronic states, in the DFT code, 2 runs (128 to 129 atoms): 21 to 30 s each on one H200.", "r²SCAN relaxation (128 atoms): 321 s on 16 vCPUs (AMD EPYC).", "r²SCAN relaxation, 4 runs (128 to 129 atoms): 16 to 22 s each on one H200.", "PBEsol single point, with a search for lower electronic states, in the DFT code, 2 runs (128 to 129 atoms): 653 to 897 s each on 16 vCPUs (AMD EPYC, Intel Xeon).", "RPBE single point, with a search for lower electronic states, in the DFT code, 2 runs (128 to 129 atoms): 710 to 1,004 s each on 16 vCPUs (AMD EPYC, Intel Xeon)."]}